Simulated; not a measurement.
{"formula": "CeP2Se6", "space_group": "P4_2/m", "property": "magnetic ground state among collinear orders", "method": {"name": "r²SCAN+rVV10", "program": "dft", "known_error": "On compounds of Ce, Yb and the actinides in our tests, it told rightly whether a magnet has a net moment or is an antiferromagnet in 29 of 41, and gave moments to 30 of 43 that have no magnetic order. Its competing phases and elements may have used any of our builds. Put on one zero, their energies agreed within 0.13 meV per atom in nine of ten, but about one magnetic run in fifty ended in another state."}, "notes": ["r²SCAN leaves the 4f electron of trivalent Ce at the Fermi level, which can make an insulator a metal. A partly filled 4f shell has several states in r²SCAN, and a calculation can end in one that is up to 0.1 eV per atom above the lowest."], "caution": "Some of these results are doubtful; see the notes after them.", "values": {"magnetic_order": "none", "kind_of_order_is_decided_in_this_method": true, "net_moment_μB_per_formula_unit": 0.0}, "structure": {"cell": {"a": 7.008, "c": 10.336}, "sites": [["Ce", "2e", 0, 0, 0.25], ["P", "4j", 0.0598, 0.3506, 0], ["Se", "4j", 0.1949, 0.8314, 0], ["Se", "8k", 0.2313, 0.3238, 0.1742]], "relaxed_in": "r²SCAN+rVV10", "starting_structure": "a guess, made by putting other elements into another crystal's structure, and relaxing or resizing it with learned potentials"}, "ground_state": {"method": "r²SCAN+rVV10", "program": "dft", "energy_above_hull_meV_per_atom": 0}, "notes_on_the_results": {"notes": ["No moments survive from a start with parallel spins.", "At its size, the gap in r²SCAN+rVV10 is typically 20 to 40% too narrow, by our tests, and can be under half the real one.", "Its Ce comes out tetravalent, with no moment, which is doubtful in a compound without N, O, F or Cl: in our tests Ce was trivalent in all 30 such compounds that had a gap and a measured structure, though most of their formulas ask for that. So the real crystal, if it exists, may have moments on Ce, and then a narrower gap or none, whatever the method's usual error."]}}